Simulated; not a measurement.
{"material": "Fd-3m MgAl₂O₄(100) on Ibam SiS₂(010)", "family": "junctions of semiconductors and insulators", "design": {"substrate": "SiS2", "film": "MgAl2O4", "fit": 1}, "method": "One abrupt interface between two stoichiometric slabs in vacuum, at 0 K, with the film strained to the substrate. Indices are on the axes of each space group's standard setting. Each crystal was relaxed beforehand in r²SCAN+rVV10 in VASP. The learned potential PET-MAD ranked its faces and endings, and with D3 chose the arrangement, and but for magnetic metals and some other magnets set the film's thinning and inner displacements and each slab's far face, which DFT holds as they are. r²SCAN+rVV10 in our DFT code (PAW, 480 eV, dipole correction) relaxed up to 6 Å on each side of the interface, and the same atoms of each slab alone, for up to three pairs of endings. The values are those of the pair with the highest work of separation less the cost of its two cuts, which is the potential's less what the bare slabs gain in DFT. That pair's bare film is then compared, by its shape, with a table, made once beforehand, of the substrates that this library's calculations relaxed for the same cut of its face. Here the most like of them lies clearly above the lowest in a cell that tiles this one, of those with no more paired anions. So the film is also started from that lowest slab, strained to fit, and relaxed and run in the same way as the search's. It ends 0.85 J/m² lower, so the work of separation, the film's bare levels and the dipole are that film's. The field that carries the film's band edges to the interface in the joined cell is still fitted with the search's own film. Band edges are those of the unstrained bulk crystals in HSE06, plus any spin–orbit shift, lined up by the atoms' potentials in each slab's middle, and followed to the interface along any field there.", "check_against_measurements": {"summary": "The valence offsets were compared with published measurements on 103 pairs, whatever face was measured, and the conduction offsets on 40, many of them derived from measured gaps. They were 0.91 and 0.93 eV off (root mean square). Half of the valence offsets were within 0.38 eV, but 19 missed by over 1 eV, and the worst by 3.9 eV. Sorted afterwards, those with a face that is said to be made neutral by a partly filled plane, or with a warning of a field, did no better than predicting no change, and those with a gap of over 6 eV were about 1.2 eV off. The work and the dipole are unchecked. About a fifth of the library was added after this comparison: most of its magnets, ordered alloys and semimetals, every crystal of over 24 atoms, and those with Pr, Nd or a noble gas.", "properties": {"valence offset": {"bar": "missed, with a mean error in a change of 0.92 eV, against a bar of 0.35 and 1.76 for predicting no change", "least_change_taken_as_resolved": "0.95 eV"}, "conduction offset": {"bar": "missed, with a mean error in a change of 0.70 eV, against a bar of 0.35 and 1.42 for predicting no change", "least_change_taken_as_resolved": "0.95 eV"}}}, "known_limit": "Our DFT code often warns that a k-mesh, which is shifted off Γ, lacks the crystal's symmetry. For 107 bulk crystals with that warning, the HSE06 gaps were within 0.1 eV of VASP's. Its effect on the slabs is untested.", "warnings": ["Nothing tests how far the two crystals would react in time, or whether this interface could be grown. Other faces, endings or oxygen contents can give very different values."], "caution": "Some of these results are doubtful; see the notes after them.", "substrate": {"formula": "SiS2", "space_group": "Ibam", "lattice_lengths_A": [5.58, 9.494, 5.525], "face": "(010)", "cells_in_the_ending": 1, "outer_planes_before_relaxing": "S₂, Si₂ at 1.1 Å, S₂ at 2.3 Å", "on_the_relaxed_bare_face": "each element's outermost atom lies at a depth of 0.0 Å for S and 1.2 Å for Si", "hse06_gap_eV": 3.87, "r2scan_rvv10_gap_without_spin_orbit_coupling_eV": 3.13, "spin_orbit_coupling_included": false, "bare_ionisation_energy_eV": 6.88, "bare_electron_affinity_eV": 3.01}, "film": {"formula": "MgAl2O4", "space_group": "Fd-3m", "lattice_lengths_A": [8.062, 8.062, 8.062], "face": "(100)", "cells_in_the_ending": 1, "outer_planes_before_relaxing": "AlO₂, Mg at 1.1 Å, Al₂O₄ at 2.1 Å (the cut goes through a plane of Al₂O₄, and leaves it partly filled, with AlO₂)", "on_the_relaxed_bare_face": "each element's outermost atom lies at a depth of 0.0 Å for O, 1.0 Å for Al and 1.2 Å for Mg", "note": "The lattice lengths are the unstrained crystal's, and the bare levels the strained film's.", "hse06_gap_eV": 7.27, "r2scan_rvv10_gap_without_spin_orbit_coupling_eV": 6.22, "spin_orbit_coupling_included": false, "bare_ionisation_energy_eV": 9.11, "bare_electron_affinity_eV": 1.84}, "fit": "1 cell of MgAl₂O₄(100) on 1 of SiS₂(010), with [01-1] along [001], in 30.8 Å² and 87 atoms; the film is strained by −2.1% and −3.1% in the plane and +2.8% along its normal", "values": {"valence_offset_eV": null, "conduction_offset_eV": null, "work_of_separation_J_per_m2": null, "shortest_distance_across_A": null, "interface_dipole_eV": null, "alignment": null}, "standard_errors": {}, "definitions": {"valence_offset_eV": "The film's valence edge less the substrate's.", "conduction_offset_eV": "The film's conduction edge less the substrate's.", "work_of_separation_J_per_m2": "The energy to part the interface into two relaxed slabs, with the film still strained.", "shortest_distance_across_A": "The shortest distance between an atom of the substrate and one of the film.", "interface_dipole_eV": "How far joining raises the film's levels against the substrate's, from where a common vacuum level puts them."}, "search": ["SiS₂ ends, before relaxing and in one cell of its face, in S₂, Si₂ at 1.1 Å, S₂ at 2.3 Å", "MgAl₂O₄ ends, before relaxing and in one cell of its face, in AlO₂, Mg at 1.1 Å, Al₂O₄ at 2.1 Å (the cut goes through a plane of Al₂O₄, and leaves it partly filled, with AlO₂)"], "other_endings": [], "bonding": null, "structure": {"cell_A": [[5.525, 0.0, 0.0], [0.0, 5.58, 0.0], [0.0, 0.0, 50.4]], "symbols": "S S Si Si S S S S Si Si S S S S Si Si S S S S Si Si S S O Al O Mg O O Al Al O O Mg O O Al Al O O Mg O O Al Al O O Mg O O Al Al O O Mg O O Al Al O O Mg O O Al Al O O Mg O O Al Al O O Mg O O Al Al O O Mg O Al O", "substrate_atoms": 24, "positions_from_the_learned_potential_A": [[5.52, 3.94, 6.68], [2.76, 1.65, 6.68], [4.14, 2.79, 7.83], [1.38, 2.79, 7.83], [5.52, 1.63, 8.97], [2.76, 3.95, 8.97], [2.76, 1.17, 11.54], [0.0, 4.41, 11.54], [1.38, 5.58, 12.67], [4.14, 5.58, 12.67], [2.76, 4.41, 13.8], [0.0, 1.17, 13.8], [0.0, 3.96, 16.29], [2.76, 1.62, 16.29], [4.14, 2.79, 17.42], [1.38, 2.79, 17.42], [0.0, 1.62, 18.55], [2.76, 3.96, 18.55], [2.51, 1.09, 21.13], [0.17, 4.44, 21.04], [1.3, 5.44, 22.64], [4.17, 0.08, 21.82], [3.16, 4.25, 23.16], [5.38, 1.61, 22.81], [2.34, 0.62, 43.72], [3.06, 1.94, 43.06], [3.74, 3.49, 43.13], [2.25, 4.78, 42.5], [0.42, 1.97, 41.45], [3.51, 1.79, 41.32], [4.73, 3.37, 41.4], [4.86, 0.56, 41.05], [3.54, 4.78, 41.0], [0.53, 4.73, 41.31], [1.91, 1.88, 40.21], [4.89, 0.38, 39.24], [4.84, 3.44, 39.33], [0.7, 4.65, 39.14], [3.45, 4.68, 39.15], [2.06, 3.39, 39.02], [2.06, 0.36, 39.0], [4.82, 1.94, 38.12], [3.32, 4.67, 37.22], [0.8, 4.67, 37.22], [2.06, 0.49, 37.08], [2.06, 3.28, 37.08], [0.8, 1.88, 36.94], [3.32, 1.88, 36.94], [4.82, 4.67, 36.04], [2.06, 3.15, 35.15], [2.06, 0.61, 35.15], [3.44, 1.88, 35.01], [0.68, 1.88, 35.01], [4.83, 0.61, 34.87], [4.82, 3.15, 34.86], [2.06, 4.67, 33.98], [0.56, 1.88, 33.08], [3.56, 1.88, 33.08], [4.82, 3.28, 32.94], [4.82, 0.49, 32.94], [3.56, 4.67, 32.8], [0.56, 4.67, 32.8], [2.06, 1.88, 31.89], [4.82, 0.36, 31.01], [4.83, 3.4, 31.01], [0.68, 4.67, 30.86], [3.44, 4.67, 30.86], [2.06, 3.4, 30.72], [2.06, 0.36, 30.72], [4.76, 1.88, 29.85], [3.34, 4.67, 28.92], [0.78, 4.66, 28.94], [2.06, 0.49, 28.82], [2.07, 3.3, 28.79], [0.78, 1.93, 28.72], [3.29, 1.9, 28.62], [4.83, 4.57, 27.67], [1.97, 3.15, 26.71], [1.96, 0.59, 26.99], [3.32, 1.84, 26.54], [0.59, 1.9, 26.91], [4.97, 0.51, 26.42], [4.74, 2.99, 26.54], [2.01, 4.86, 25.55], [3.09, 1.06, 24.89], [4.66, 0.35, 24.62], [0.62, 4.95, 24.15]], "relaxed_positions_A": [[5.52, 3.94, 6.68], [2.76, 1.65, 6.68], [4.14, 2.79, 7.83], [1.38, 2.79, 7.83], [5.52, 1.63, 8.97], [2.76, 3.95, 8.97], [2.76, 1.17, 11.54], [0.0, 4.41, 11.54], [1.38, 5.58, 12.67], [4.14, 5.58, 12.67], [2.76, 4.41, 13.8], [0.0, 1.17, 13.8], [0.0, 3.96, 16.29], [2.76, 1.62, 16.29], [4.14, 2.79, 17.42], [1.38, 2.79, 17.42], [0.0, 1.62, 18.55], [2.76, 3.96, 18.55], [2.52, 1.09, 21.11], [0.17, 4.46, 21.01], [1.3, 5.44, 22.63], [4.17, 0.08, 21.81], [3.16, 4.24, 23.13], [5.38, 1.62, 22.8], [2.35, 0.61, 43.74], [3.06, 1.93, 43.07], [3.74, 3.48, 43.14], [2.25, 4.77, 42.51], [0.42, 1.96, 41.46], [3.51, 1.79, 41.33], [4.73, 3.36, 41.42], [4.87, 0.56, 41.07], [3.55, 4.78, 41.02], [0.54, 4.73, 41.33], [1.92, 1.87, 40.22], [4.9, 0.37, 39.25], [4.84, 3.43, 39.35], [0.7, 4.65, 39.16], [3.45, 4.68, 39.16], [2.06, 3.39, 39.03], [2.06, 0.36, 39.02], [4.82, 1.94, 38.14], [3.32, 4.67, 37.24], [0.8, 4.66, 37.24], [2.06, 0.48, 37.1], [2.06, 3.27, 37.1], [0.8, 1.87, 36.96], [3.32, 1.88, 36.95], [4.83, 4.67, 36.05], [2.06, 3.15, 35.17], [2.07, 0.61, 35.17], [3.45, 1.88, 35.02], [0.68, 1.88, 35.02], [4.83, 0.61, 34.88], [4.82, 3.15, 34.88], [2.06, 4.67, 34.0], [0.56, 1.88, 33.09], [3.56, 1.88, 33.09], [4.83, 3.27, 32.95], [4.82, 0.48, 32.95], [3.56, 4.66, 32.81], [0.56, 4.67, 32.81], [2.06, 1.88, 31.9], [4.82, 0.36, 31.02], [4.83, 3.4, 31.02], [0.68, 4.67, 30.88], [3.44, 4.67, 30.88], [2.07, 3.4, 30.74], [2.06, 0.36, 30.73], [4.76, 1.88, 29.86], [3.34, 4.67, 28.92], [0.78, 4.66, 28.95], [2.06, 0.49, 28.82], [2.07, 3.29, 28.8], [0.77, 1.92, 28.73], [3.29, 1.89, 28.62], [4.84, 4.57, 27.67], [1.96, 3.16, 26.72], [1.96, 0.58, 26.99], [3.32, 1.84, 26.55], [0.59, 1.89, 26.91], [4.97, 0.51, 26.42], [4.74, 2.99, 26.54], [2.01, 4.86, 25.55], [3.09, 1.06, 24.89], [4.66, 0.36, 24.61], [0.62, 4.96, 24.15]], "largest_force_eV_per_A": 0.016}, "notes_on_the_results": {"warnings": ["MgAl₂O₄'s bare levels, and so the dipole, are those of its partly filled plane, and may be far from a real surface's. So may the line-up, where the crystals hardly bond.", "Alone, the slab of MgAl₂O₄ has rearranged, moving an atom of O by 2.7 Å. Its bare levels are that slab's, and the work is measured against it.", "The joined cell is the search's own, and wasn't started again from the lower bare film, so it may not be the lowest. A lower one would have a higher work, and could have another line-up and dipole.", "The comparison with measurements had each search's own bare slabs and joined cell, so it doesn't test a work that is found this way."], "why_null": "Values of valence_offset_eV, conduction_offset_eV, work_of_separation_J_per_m2, shortest_distance_across_A, interface_dipole_eV, alignment and bonding that aren't known to be sound are left out."}, "run_times": ["structure search with the learned potential PET-MAD and D3 (87 atoms): 202 s on 16 vCPUs (AMD EPYC).", "r²SCAN+rVV10 potentials and edges of a bulk crystal in our DFT code, 2 runs (6 to 14 atoms): 4 s each on 16 vCPUs (AMD EPYC).", "HSE06 band edges of a bulk crystal in our DFT code, 2 runs (6 to 14 atoms): 7 to 11 s each on 16 vCPUs (AMD EPYC, Intel Xeon).", "r²SCAN+rVV10 relaxation of a slab in our DFT code, 3 runs (24 to 87 atoms): 24 to 106 s each on 16 vCPUs (Intel Xeon).", "r²SCAN+rVV10 single point of a slab in our DFT code, 3 runs (24 to 87 atoms): 37 to 73 s each on 16 vCPUs (AMD EPYC, Intel Xeon).", "r²SCAN+rVV10 relaxation of the film that starts from the table's slab in our DFT code (63 atoms): 119 s on 16 vCPUs (Intel Xeon).", "r²SCAN+rVV10 single point of the film that starts from the table's slab in our DFT code (63 atoms): 24 s on 16 vCPUs (Intel Xeon).", "HSE06 band edges of SiS₂, at listed points and over the zone, in our DFT code (6 atoms): 10 s on 16 vCPUs (Intel Xeon).", "HSE06 band edges of MgAl₂O₄, at listed points and over the zone, in our DFT code (14 atoms): 17 s on 16 vCPUs (AMD EPYC)."]}